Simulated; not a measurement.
{"series": "Clusters of 5 atoms on Cu(111)", "what_changes": "the metal", "about": "These values are gathered from the members' own records, and the series may have further members that aren't given here. A pair of members is compared in the methods that have both. The methods disagree on it if two put it in opposite orders, each by more than any stated margin, and it's otherwise too close to tell if one is within that margin. Signs are counted likewise. A percentage is null where the mean size is within the margin. Agreement between methods doesn't show that they're right.", "quantities": [{"quantity": "heaped less flat, for the whole cluster (positive if flat is lower), in eV", "methods_and_checks": ["Slab DFT in our DFT code, on the lowest flat and heaped clusters that a search with learned potentials and DFT found. Each semilocal method relaxed those, and any hybrid's or VASP's values are single points. A positive binding is a gain. One that breaks or much stretches a bond of the slab counts as reacted, and is used only where no other was found, or where most clusters react. A cluster is heaped if an atom sits on top of others, or stands over 1.2 Å above one and clearly further from the slab, so an upright one counts. Any other is called flat, and can be tilted, puckered or even three-dimensional. Either may be a saddle. This method missed our own marks against measurements. In r²SCAN+rVV10, dimers' binding on metals had a median error of 47% (0.09 eV; always guessing the measured median gives 34%), too strong in 6 of 14, with the right sign in 10 of 11 changes over 0.1 eV. Lone atoms' binding, nearly all on metals, had a median error of 26% (0.53 eV; always guessing the measured median gives 15%), too strong in 21 of 26, with the right sign in 48 of 62 changes over 0.1 eV. Whether the flat cluster of six is the lower gave the observed wetting in 50 of 59 pairs, and wrongly said 'wets' in 9 and 'does not wet' in 0, while guessing that metals alone are wetted gets 50. No nitride, silica or passivated face was among these. The search can miss a form's lowest cluster, and the slab, its mesh or a sheet's cell can be too small. A search of twice the effort from another seed, on 25 random pairs whose surface mostly stays intact, ended over 0.1 eV lower for 8 of 129 structures and as much higher for 1 (by at most 1.2 eV, or 11% of that one's binding against free atoms). It found 6 forms that the first hadn't, and missed 3. With a denser mesh (and a metal one layer thicker) or a wider sheet, the binding per atom of 12 clusters of four against free atoms moved by at most 0.09 eV (2%). Heaped less flat moved by at most 0.11 eV (10% of its mean size), but for one case whose new search missed the lowest heap, by 2.0 eV."], "members": [{"member": "Ag", "r²SCAN+rVV10": 0.54, "RPBE": 0.25, "PBEsol": 0.48}, {"member": "Al", "note": "Its own record lists doubts.", "r²SCAN+rVV10": 0.65, "RPBE": 0.5, "PBEsol": 0.62}, {"member": "Au", "note": "Its own record lists doubts.", "r²SCAN+rVV10": 0.53, "RPBE": 0.28, "PBEsol": 0.51}, {"member": "Co", "r²SCAN+rVV10": 0.34, "RPBE": -0.15}, {"member": "Cu", "r²SCAN+rVV10": 0.59, "RPBE": 0.34, "PBEsol": 0.55}, {"member": "Fe", "r²SCAN+rVV10": 0.0, "RPBE": -0.27}, {"member": "Ir", "note": "Its own record lists doubts.", "r²SCAN+rVV10": 0.87, "RPBE": 0.53, "PBEsol": 0.69}, {"member": "Mn", "r²SCAN+rVV10": 0.73, "RPBE": 0.42, "PBEsol": 0.53}, {"member": "Mo", "r²SCAN+rVV10": 0.29, "RPBE": 0.15, "PBEsol": 0.34}, {"member": "Nb", "note": "Its own record lists doubts.", "r²SCAN+rVV10": 0.43, "RPBE": 0.09, "PBEsol": 0.47}, {"member": "Ni", "r²SCAN+rVV10": 0.15, "RPBE": 0.15}, {"member": "Pd", "note": "Its own record lists doubts.", "r²SCAN+rVV10": 1.11, "RPBE": 0.8, "PBEsol": 1.01}, {"member": "Pt", "note": "Its own record lists doubts.", "r²SCAN+rVV10": 1.27, "RPBE": 0.87, "PBEsol": 1.02}, {"member": "Re", "r²SCAN+rVV10": -0.58, "RPBE": -0.75, "PBEsol": -0.71}, {"member": "Rh", "note": "Its own record lists doubts.", "r²SCAN+rVV10": 0.58, "RPBE": 0.37, "PBEsol": 0.62}, {"member": "Ru", "note": "Its own record lists doubts.", "r²SCAN+rVV10": 0.3, "RPBE": -0.07, "PBEsol": -0.12}, {"member": "Ta", "note": "Its own record lists doubts.", "r²SCAN+rVV10": -0.24, "RPBE": -0.63, "PBEsol": -0.24}, {"member": "Ti", "r²SCAN+rVV10": 0.34, "RPBE": 0.09, "PBEsol": 0.39}, {"member": "W", "note": "Its own record lists doubts.", "r²SCAN+rVV10": -0.59, "RPBE": -0.85, "PBEsol": -0.48}, {"member": "Zn", "note": "Its own record lists doubts.", "r²SCAN+rVV10": 0.24, "RPBE": 0.07, "PBEsol": 0.24}], "agreement": {"margin": 0.05, "RPBE against r²SCAN+rVV10": {"on_each_member's_sign": {"agree": 17, "disagree": 2, "too_close_to_tell": 1}, "on_each_pair's_order": {"agree": 162, "disagree": 9, "too_close_to_tell": 19}, "mean_difference": -0.268, "mean_absolute_difference_as_percent_of_the_mean_size": 51.7, "mean_absolute_difference_in_changes_between_members_as_percent_of_their_mean_size": 23.2}, "PBEsol against r²SCAN+rVV10": {"on_each_member's_sign": {"agree": 16, "disagree": 1}, "on_each_pair's_order": {"agree": 115, "disagree": 3, "too_close_to_tell": 18}, "mean_difference": -0.0671, "mean_absolute_difference_as_percent_of_the_mean_size": 17.4, "mean_absolute_difference_in_changes_between_members_as_percent_of_their_mean_size": 26.0}}}, {"quantity": "binding per atom, against lone adatoms, in eV", "methods_and_checks": ["Slab DFT in our DFT code, on the lowest flat and heaped clusters that a search with learned potentials and DFT found. Each semilocal method relaxed those, and any hybrid's or VASP's values are single points. A positive binding is a gain. One that breaks or much stretches a bond of the slab counts as reacted, and is used only where no other was found, or where most clusters react. A cluster is heaped if an atom sits on top of others, or stands over 1.2 Å above one and clearly further from the slab, so an upright one counts. Any other is called flat, and can be tilted, puckered or even three-dimensional. Either may be a saddle. This method missed our own marks against measurements. In r²SCAN+rVV10, dimers' binding on metals had a median error of 47% (0.09 eV; always guessing the measured median gives 34%), too strong in 6 of 14, with the right sign in 10 of 11 changes over 0.1 eV. Lone atoms' binding, nearly all on metals, had a median error of 26% (0.53 eV; always guessing the measured median gives 15%), too strong in 21 of 26, with the right sign in 48 of 62 changes over 0.1 eV. Whether the flat cluster of six is the lower gave the observed wetting in 50 of 59 pairs, and wrongly said 'wets' in 9 and 'does not wet' in 0, while guessing that metals alone are wetted gets 50. No nitride, silica or passivated face was among these. The search can miss a form's lowest cluster, and the slab, its mesh or a sheet's cell can be too small. A search of twice the effort from another seed, on 25 random pairs whose surface mostly stays intact, ended over 0.1 eV lower for 8 of 129 structures and as much higher for 1 (by at most 1.2 eV, or 11% of that one's binding against free atoms). It found 6 forms that the first hadn't, and missed 3. With a denser mesh (and a metal one layer thicker) or a wider sheet, the binding per atom of 12 clusters of four against free atoms moved by at most 0.09 eV (2%). Heaped less flat moved by at most 0.11 eV (10% of its mean size), but for one case whose new search missed the lowest heap, by 2.0 eV."], "members": [{"member": "Ag", "r²SCAN+rVV10": 0.18, "RPBE": 0.06, "PBEsol": 0.2}, {"member": "Al", "note": "Its own record lists doubts.", "r²SCAN+rVV10": 0.45, "RPBE": 0.43, "PBEsol": 0.44}, {"member": "Au", "note": "Its own record lists doubts.", "r²SCAN+rVV10": 0.18, "RPBE": 0.0, "PBEsol": 0.21}, {"member": "Co", "r²SCAN+rVV10": 0.55, "RPBE": 0.74}, {"member": "Cu", "r²SCAN+rVV10": 0.37, "RPBE": 0.26, "PBEsol": 0.39}, {"member": "Fe", "r²SCAN+rVV10": 0.65, "RPBE": 0.8}, {"member": "Ir", "note": "Its own record lists doubts.", "r²SCAN+rVV10": 1.59, "RPBE": 1.35, "PBEsol": 1.58}, {"member": "Mn", "r²SCAN+rVV10": 0.21, "RPBE": 0.3, "PBEsol": 0.41}, {"member": "Mo", "r²SCAN+rVV10": 1.4, "RPBE": 1.72, "PBEsol": 2.2}, {"member": "Nb", "note": "Its own record lists doubts.", "r²SCAN+rVV10": 1.82, "RPBE": 1.94, "PBEsol": 2.21}, {"member": "Ni", "r²SCAN+rVV10": 0.66, "RPBE": 0.63}, {"member": "Pd", "note": "Its own record lists doubts.", "r²SCAN+rVV10": 0.44, "RPBE": 0.31, "PBEsol": 0.47}, {"member": "Pt", "note": "Its own record lists doubts.", "r²SCAN+rVV10": 0.62, "RPBE": 0.43, "PBEsol": 0.65}, {"member": "Re", "r²SCAN+rVV10": 2.3, "RPBE": 2.46, "PBEsol": 2.93}, {"member": "Rh", "note": "Its own record lists doubts.", "r²SCAN+rVV10": 1.03, "RPBE": 0.88, "PBEsol": 1.07}, {"member": "Ru", "note": "Its own record lists doubts.", "r²SCAN+rVV10": 1.3, "RPBE": 1.46, "PBEsol": 1.81}, {"member": "Ta", "note": "Its own record lists doubts.", "r²SCAN+rVV10": 2.23, "RPBE": 2.31, "PBEsol": 2.4}, {"member": "Ti", "r²SCAN+rVV10": 0.52, "RPBE": 0.81, "PBEsol": 0.95}, {"member": "W", "note": "Its own record lists doubts.", "r²SCAN+rVV10": 2.56, "RPBE": 2.64, "PBEsol": 2.99}, {"member": "Zn", "note": "Its own record lists doubts.", "r²SCAN+rVV10": 0.12, "RPBE": 0.02, "PBEsol": 0.12}], "agreement": {"margin": 0.04, "RPBE against r²SCAN+rVV10": {"on_each_member's_sign": {"agree": 18, "disagree": 0, "too_close_to_tell": 2}, "on_each_pair's_order": {"agree": 170, "disagree": 6, "too_close_to_tell": 14}, "mean_difference": 0.0185, "mean_absolute_difference_as_percent_of_the_mean_size": 15.2, "mean_absolute_difference_in_changes_between_members_as_percent_of_their_mean_size": 22.4}, "PBEsol against r²SCAN+rVV10": {"on_each_member's_sign": {"agree": 17, "disagree": 0}, "on_each_pair's_order": {"agree": 126, "disagree": 3, "too_close_to_tell": 7}, "mean_difference": 0.218, "mean_absolute_difference_as_percent_of_the_mean_size": 21.7, "mean_absolute_difference_in_changes_between_members_as_percent_of_their_mean_size": 29.8}}}, {"quantity": "energy per atom over the bulk metal, in eV", "methods_and_checks": ["Slab DFT in our DFT code, on the lowest flat and heaped clusters that a search with learned potentials and DFT found. Each semilocal method relaxed those, and any hybrid's or VASP's values are single points. A positive binding is a gain. One that breaks or much stretches a bond of the slab counts as reacted, and is used only where no other was found, or where most clusters react. A cluster is heaped if an atom sits on top of others, or stands over 1.2 Å above one and clearly further from the slab, so an upright one counts. Any other is called flat, and can be tilted, puckered or even three-dimensional. Either may be a saddle. This method missed our own marks against measurements. In r²SCAN+rVV10, dimers' binding on metals had a median error of 47% (0.09 eV; always guessing the measured median gives 34%), too strong in 6 of 14, with the right sign in 10 of 11 changes over 0.1 eV. Lone atoms' binding, nearly all on metals, had a median error of 26% (0.53 eV; always guessing the measured median gives 15%), too strong in 21 of 26, with the right sign in 48 of 62 changes over 0.1 eV. Whether the flat cluster of six is the lower gave the observed wetting in 50 of 59 pairs, and wrongly said 'wets' in 9 and 'does not wet' in 0, while guessing that metals alone are wetted gets 50. No nitride, silica or passivated face was among these. The search can miss a form's lowest cluster, and the slab, its mesh or a sheet's cell can be too small. A search of twice the effort from another seed, on 25 random pairs whose surface mostly stays intact, ended over 0.1 eV lower for 8 of 129 structures and as much higher for 1 (by at most 1.2 eV, or 11% of that one's binding against free atoms). It found 6 forms that the first hadn't, and missed 3. With a denser mesh (and a metal one layer thicker) or a wider sheet, the binding per atom of 12 clusters of four against free atoms moved by at most 0.09 eV (2%). Heaped less flat moved by at most 0.11 eV (10% of its mean size), but for one case whose new search missed the lowest heap, by 2.0 eV."], "members": [{"member": "Ag", "r²SCAN+rVV10": 0.26, "RPBE": 0.11, "PBEsol": 0.26}, {"member": "Al", "note": "Its own record lists doubts.", "r²SCAN+rVV10": -0.04, "RPBE": 0.09, "PBEsol": -0.01}, {"member": "Au", "note": "Its own record lists doubts.", "r²SCAN+rVV10": 0.18, "RPBE": 0.0, "PBEsol": 0.2}, {"member": "Co", "r²SCAN+rVV10": 1.2, "RPBE": 1.21}, {"member": "Cu", "r²SCAN+rVV10": 0.57, "RPBE": 0.44, "PBEsol": 0.57}, {"member": "Fe", "r²SCAN+rVV10": 1.22, "RPBE": 1.11}, {"member": "Ir", "note": "Its own record lists doubts.", "r²SCAN+rVV10": 1.79, "RPBE": 1.59, "PBEsol": 1.89}, {"member": "Mo", "r²SCAN+rVV10": 2.05, "RPBE": 1.9, "PBEsol": 2.05}, {"member": "Nb", "note": "Its own record lists doubts.", "r²SCAN+rVV10": 1.52, "RPBE": 1.49, "PBEsol": 1.55}, {"member": "Ni", "r²SCAN+rVV10": 1.05, "RPBE": 0.92}, {"member": "Pd", "note": "Its own record lists doubts.", "r²SCAN+rVV10": 0.45, "RPBE": 0.27, "PBEsol": 0.5}, {"member": "Pt", "note": "Its own record lists doubts.", "r²SCAN+rVV10": 0.76, "RPBE": 0.57, "PBEsol": 0.84}, {"member": "Re", "r²SCAN+rVV10": 2.53, "RPBE": 2.3, "PBEsol": 2.53}, {"member": "Rh", "note": "Its own record lists doubts.", "r²SCAN+rVV10": 1.29, "RPBE": 1.13, "PBEsol": 1.42}, {"member": "Ru", "note": "Its own record lists doubts.", "r²SCAN+rVV10": 1.92, "RPBE": 1.79, "PBEsol": 2.09}, {"member": "Ta", "note": "Its own record lists doubts.", "r²SCAN+rVV10": 2.0, "RPBE": 1.84, "PBEsol": 1.95}, {"member": "Ti", "r²SCAN+rVV10": 0.95, "RPBE": 1.06, "PBEsol": 1.04}, {"member": "W", "note": "Its own record lists doubts.", "r²SCAN+rVV10": 2.65, "RPBE": 2.4, "PBEsol": 2.58}, {"member": "Zn", "note": "Its own record lists doubts.", "r²SCAN+rVV10": 0.05, "RPBE": -0.01, "PBEsol": 0.04}], "agreement": {"margin": 0.04, "RPBE against r²SCAN+rVV10": {"on_each_member's_sign": {"agree": 16, "disagree": 0, "too_close_to_tell": 3}, "on_each_pair's_order": {"agree": 163, "disagree": 4, "too_close_to_tell": 4}, "mean_difference": -0.115, "mean_absolute_difference_as_percent_of_the_mean_size": 12.0, "mean_absolute_difference_in_changes_between_members_as_percent_of_their_mean_size": 11.6}, "PBEsol against r²SCAN+rVV10": {"on_each_member's_sign": {"agree": 14, "disagree": 0, "too_close_to_tell": 2}, "on_each_pair's_order": {"agree": 118, "disagree": 1, "too_close_to_tell": 1}, "mean_difference": 0.0356, "mean_absolute_difference_as_percent_of_the_mean_size": 4.4, "mean_absolute_difference_in_changes_between_members_as_percent_of_their_mean_size": 6.9}}}]}